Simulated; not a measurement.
{"formula": "K4BaF6", "space_group": "R-3c", "property": "Bader charges", "method": {"name": "r²SCAN, with Bader's analysis of the density", "program": "our DFT code", "known_error": "In our tests on over 100 crystals, our DFT code's and VASP's mean charges of an element differed by 0.01 e in the median, and by about 0.3 e at most, in perchlorates, where our DFT code's match a calculation with all the electrons."}, "notes": ["A Bader charge is not an oxidation state: in a salt it's usually smaller, and in an alloy it also counts how the atoms share the space.", "Our own script averages the atoms' charges, and gives any maximum of the density on a bond between two like atoms of a non-metal or metalloid to those atoms.", "The remaining notes are on the crystal's structure and ground state.", "The gap of a halide in r²SCAN is typically 25 to 35% too narrow, by our tests."], "values": {"mean_charges_e": {"K": 0.89, "Ba": 1.64, "F": -0.87}, "mean_basin_volumes_Å3": {"K": 21.0, "Ba": 22.9, "F": 19.2}}, "structure": {"cell": {"a": 10.868, "c": 13.411}, "sites": [["K", "6a", 0, 0, 0.25], ["K", "18e", 0.3461, 0, 0.25], ["Ba", "6b", 0, 0, 0], ["F", "36f", 0.0354, 0.1982, 0.3853]], "relaxed_in": "r²SCAN", "starting_structure": "a guess, made by putting other elements into a known structure and scaling its cell"}, "ground_state": {"method": "r²SCAN", "program": "our DFT code", "energy_above_hull_meV_per_atom": 136, "magnetic_order": "none"}, "notes_on_the_results": {"notes": ["The basins leave out 3% of the cell, where the density is under 0.001 electrons per bohr³."]}, "run_times": {"this_property": ["Our DFT code, r²SCAN single point with Bader charges (22 atoms, 108 k-points): 33 s on 4 vCPUs (Intel Xeon)."]}}